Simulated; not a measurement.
{"formula": "SrGa2P2", "space_group": "P6_3/mmc", "property": "band gap", "method": {"name": "HSE06, without phonons or spin–orbit coupling, but for the values that name the coupling", "program": "dft", "known_error": "In our tests on 27 semiconductors to which it gave under 1 eV, HSE06 missed the measured gap by 0.2 eV on average."}, "caution": "The crystal's structure or ground state is in some doubt; see the notes after the results.", "structure": {"cell": {"a": 3.909, "c": 16.894}, "sites": [["Sr", "2a", 0, 0, 0], ["Ga", "4f", "1/3", "2/3", 0.1776], ["P", "4f", "1/3", "2/3", 0.6213]], "relaxed_in": "r²SCAN", "starting_structure": "a guess, made by putting other elements into another crystal's structure, and relaxing or resizing it with learned potentials"}, "values": {"band_gap_eV": 0.65, "gap_type": "indirect", "valence_top_at": "Γ", "conduction_bottom_at": "M", "least_direct_gap_eV": 1.15, "least_direct_gap_at": "Γ", "band_gap_with_spin_orbit_eV": 0.65}, "ground_state": {"method": "r²SCAN", "program": "dft", "energy_above_hull_meV_per_atom": 12, "band_gap_eV": 0.38, "magnetic_order": "none"}, "notes_on_the_results": {"notes": ["Spin–orbit coupling doesn't change the gap in r²SCAN on this structure, and so is taken not to change HSE06's.", "The remaining notes are on the crystal's structure and ground state.", "The crystal lies 12 meV per atom above another structure of this formula, one built by analogy with a form of SrGa₂As₂, in space group P2/m."]}, "run_times": {"this_property": ["HSE06 single point with band energies (10 atoms, 98 k-points, bands at 2 k-points): 37 s on 16 vCPUs (Intel Xeon).", "r²SCAN+SOC single point with band energies (10 atoms, 98 k-points, with a search for the band edges over many further k-points): 17 s on 16 vCPUs (Intel Xeon).", "Together these used 14 vCPU-minutes.", "Of these, the runs added for a study of the band edges with spin–orbit coupling (methods run: r²SCAN+SOC) used 4.5 vCPU-minutes.", "A calculation may also rest on runs that weren't added for it."]}}